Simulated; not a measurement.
{"material": "P6₃/mmc Ti₂AlC(0001) on F-43m AlSb(110)", "family": "metals on semiconductors and insulators", "design": {"substrate": "AlSb", "film": "Ti2AlC", "fit": 1}, "method": "One abrupt interface between two stoichiometric slabs in vacuum, at 0 K, with the film strained to the substrate. Indices are on the axes of each space group's standard setting. Each crystal was relaxed beforehand in r²SCAN+rVV10 in VASP. The learned potential PET-MAD ranked its faces and endings, and with D3 chose the arrangement, and but for magnetic metals and some other magnets set the film's thinning and inner displacements and each slab's far face, which DFT holds as they are. r²SCAN+rVV10 in our DFT code (PAW, 480 eV, dipole correction) relaxed up to 6 Å on each side of the interface, and the same atoms of each slab alone, for up to three pairs of endings. The values are those of the pair with the highest work of separation less the cost of its two cuts, which is the potential's less what the bare slabs gain in DFT. Band edges are those of the unstrained bulk crystals in HSE06, plus any spin–orbit shift from r²SCAN in VASP, lined up by the atoms' potentials in each slab's middle, and followed to the interface along any field there.", "check_against_measurements": {"summary": "The barriers were compared with published measurements on 249 pairs, whatever face was measured and with a pair's two barriers related by its measured gap, and were 0.45 eV off for electrons and 0.53 for holes (root mean square), with the largest misses on wide gaps. Their differences between two substrates under one metal beat predicting none, though for electrons only narrowly without the gaps of over 5 eV, but those between two metals on one substrate didn't: they were 0.44 eV off against 0.38, though 70% of those measured at 0.2 eV or more had the right sign. The works were compared with those of 62 pairs, mostly from liquid drops on ceramics or glass and then raised by 28% (the median by which the solid metals' calculated surface energies exceed their liquids' measured surface tensions), and were 0.76 J/m² too high on average, most of all on nitrides, SiC and diamond, and their differences were worse than predicting none (1.04 against 0.54 J/m²). The dipole is unchecked. Where two metals' barriers were calculated to differ by 0.65 eV or more, the measured difference was typically a third of that, so a ranking of metals is the calculation's, and may not hold in real contacts. The 25 electron barriers that were calculated at 0.6 eV or less, with 1.5 eV or more for holes, were 0.5 eV too low on average. About a fifth of the library was added after this comparison: most of its magnets, ordered alloys and semimetals, every crystal of over 24 atoms, and those with Pr, Nd or a noble gas. Eleven electron barriers with those metals, seven of them Cr's, were then 0.77 eV off, or 0.43 without Cr on BN, which was 2.2 eV too low. Three more were stopped unfinished.", "properties": {"electron barrier": {"bar": "missed, with an error in a change of substrate of 0.63 eV, against a bar of 0.40 and 1.31 for predicting no change", "least_change_taken_as_resolved": "0.65 eV"}, "hole barrier": {"bar": "missed, with an error in a change of substrate of 0.80 eV, against a bar of 0.40 and 1.71 for predicting no change", "least_change_taken_as_resolved": "0.8 eV"}}, "failed": {"a barrier's change between two metals on one substrate": "an error of 0.44 eV, against a bar of 0.40 and 0.38 for predicting no change", "work of separation": "an error in a change of 1.04 J/m², against a bar of 0.45 and 0.54 for predicting no change"}}, "known_limit": "Against measurements of liquid metals on crystals with a gap, this method's works of separation did worse than predicting no change. They are those of ideal, clean faces, and can be many times the measured ones, above all on diamond, SiC and nitrides. Our DFT code often warns that a k-mesh, which is shifted off Γ, lacks the crystal's symmetry. For 107 bulk crystals with that warning, the HSE06 gaps were within 0.1 eV of VASP's. Its effect on the slabs is untested.", "warnings": ["Nothing tests how far the two crystals would react in time, or whether this interface could be grown. Other faces, endings or oxygen contents can give very different values."], "substrate": {"formula": "AlSb", "space_group": "F-43m", "lattice_lengths_A": [6.165, 6.165, 6.165], "face": "(110)", "cells_in_the_ending": 1, "outer_planes_before_relaxing": "AlSb, AlSb at 2.2 Å", "on_the_relaxed_bare_face": "each element's outermost atom lies at a depth of 0.0 Å for Sb and 0.8 Å for Al", "hse06_gap_eV": 1.55, "r2scan_rvv10_gap_without_spin_orbit_coupling_eV": 1.45, "spin_orbit_coupling_included": true, "bare_ionisation_energy_eV": 5.07, "bare_electron_affinity_eV": 3.51}, "film": {"formula": "Ti2AlC", "space_group": "P6_3/mmc", "lattice_lengths_A": [3.052, 3.052, 13.682], "face": "(0001)", "cells_in_the_ending": 1, "outer_planes_before_relaxing": "Ti, C at 1.1 Å, Ti at 2.3 Å", "on_the_relaxed_bare_face": "each element's outermost atom lies at a depth of 0.0 Å for Ti, 1.1 Å for C and 4.5 Å for Al", "note": "The lattice lengths are the unstrained crystal's, and the bare levels the strained film's.", "bare_work_function_eV": 4.77}, "fit": "16 cells of Ti₂AlC(0001) on 5 of AlSb(110), with [11-20] along [001], in 134.4 Å² and 238 atoms; the film is strained by +3.1% and +1.0% in the plane and −0.9% along its normal", "values": {"electron_barrier_eV": 0.8, "hole_barrier_eV": 0.75, "work_of_separation_J_per_m2": 2.67, "shortest_distance_across_A": 2.61, "interface_dipole_eV": 0.45}, "standard_errors": {}, "definitions": {"electron_barrier_eV": "The substrate's conduction edge less the Fermi level.", "hole_barrier_eV": "The Fermi level less the substrate's valence edge.", "work_of_separation_J_per_m2": "The energy to part the interface into two relaxed slabs, with the film still strained.", "shortest_distance_across_A": "The shortest distance between an atom of the substrate and one of the film.", "interface_dipole_eV": "How far joining raises the film's levels against the substrate's, from where a common vacuum level puts them."}, "search": ["the learned potential PET-MAD, with D3's dispersion, relaxed 32 placings of 2 pairs of endings, and has a work of separation of 2.81 J/m² for this one", "AlSb ends, before relaxing and in one cell of its face, in AlSb, AlSb at 2.2 Å", "Ti₂AlC ends, before relaxing and in one cell of its face, in Ti, C at 1.1 Å, Ti at 2.3 Å"], "other_endings": ["in the same DFT with Ti₂AlC ending in Al, Ti at 2.3 Å, which ranks 1.45 J/m² behind: electron barrier 0.74 eV, hole barrier 0.82 eV, dipole +0.06 eV and work of separation 1.21 J/m², with a bare work function of 4.32 eV for Ti₂AlC and Al–Al nearest across (its joined cell's furthest atom, of Al, moved 0.54 Å)"], "bonding": "shortest distance across 2.61 Å (Ti–Al, the film's atom first); contacts within 1.17 times their covalent radii and 0.7 Å of both atoms' shortest: Ti–Al 9.7 per nm² at 2.61–3.26 Å, Ti–Sb 11.2 per nm² at 2.64–3.31 Å", "structure": {"cell_A": [[0.0, 6.165, 0.0], [-21.797, 0.0, 0.0], [0.0, 0.0, 50.4]], "symbols": "Al Sb Al Sb Al Sb Al Sb Al Sb Al Sb Al Sb Al Sb Al Sb Al Sb Al Sb Al Sb Al Sb Al Sb Al Sb Al Sb Al Sb Al Sb Al Sb Al Sb Al Sb Al Sb Al Sb Al Sb Al Sb Al Sb Al Sb Al Sb Al Sb Al Sb Al Sb Al Sb Al Sb Al Sb Al Sb Al Sb Al Sb Al Sb Al Sb Al Sb Al Sb Al Sb Al Sb Al Sb Al Sb Al Sb Al Sb Al Sb Al Sb Al Sb Al Sb Al Sb Al Sb Al Sb Al Sb Al Ti C Ti Al Ti C Ti Al Ti C Ti Al Ti C Ti Al Ti C Ti Al Ti C Ti Al Ti C Ti Al Ti C Ti Al Ti C Ti Al Ti C Ti Al Ti C Ti Al Ti C Ti Al Ti C Ti Al Ti C Ti Al Ti C Ti Al Ti C Ti Al Ti C Ti Al Ti C Ti Al Ti C Ti Al Ti C Ti Al Ti C Ti Al Ti C Ti Al Ti C Ti Al Ti C Ti Al Ti C Ti Al Ti C Ti Al Ti C Ti Al Ti C Ti Al Ti C Ti Al Ti C Ti Al Ti C Ti Al Ti C Ti", "substrate_atoms": 110, "positions_from_the_learned_potential_A": [[-17.44, 0.49, 8.23], [-15.26, 1.73, 7.42], [-15.26, 3.06, 9.75], [-17.44, 4.61, 9.89], [-17.44, 0.02, 12.05], [-15.26, 1.57, 12.0], [-15.26, 3.08, 14.21], [-17.44, 4.62, 14.21], [-17.44, 0.0, 16.39], [-15.26, 1.54, 16.39], [-15.26, 3.08, 18.57], [-17.44, 4.62, 18.57], [-17.44, 0.0, 20.75], [-15.26, 1.54, 20.75], [-15.26, 3.08, 22.93], [-17.44, 4.62, 22.93], [-17.44, 6.12, 25.11], [-15.31, 1.55, 25.09], [-15.17, 3.04, 27.26], [-17.34, 4.6, 27.32], [-17.36, 6.04, 29.56], [-14.97, 1.6, 29.52], [-13.08, 0.49, 8.23], [-10.9, 1.73, 7.42], [-10.9, 3.06, 9.75], [-13.08, 4.61, 9.89], [-13.08, 0.02, 12.05], [-10.9, 1.57, 12.0], [-10.9, 3.08, 14.21], [-13.08, 4.62, 14.21], [-13.08, 0.0, 16.39], [-10.9, 1.54, 16.39], [-10.9, 3.08, 18.57], [-13.08, 4.62, 18.57], [-13.08, 0.0, 20.75], [-10.9, 1.54, 20.75], [-10.9, 3.08, 22.93], [-13.08, 4.62, 22.93], [-13.13, 0.07, 25.01], [-10.89, 1.47, 25.03], [-10.88, 3.23, 26.94], [-13.09, 4.65, 27.11], [-12.49, 5.15, 29.62], [-10.76, 2.7, 29.55], [-8.73, 0.49, 8.23], [-6.54, 1.73, 7.42], [-6.54, 3.06, 9.75], [-8.72, 4.61, 9.89], [-8.72, 0.02, 12.05], [-6.54, 1.57, 12.0], [-6.54, 3.08, 14.21], [-8.72, 4.62, 14.21], [-8.72, 0.0, 16.39], [-6.54, 1.54, 16.39], [-6.54, 3.08, 18.57], [-8.72, 4.62, 18.57], [-8.72, 0.0, 20.75], [-6.54, 1.54, 20.75], [-6.54, 3.08, 22.93], [-8.72, 4.62, 22.93], [-8.64, 0.1, 24.99], [-6.48, 1.59, 25.13], [-6.69, 3.08, 27.33], [-8.75, 4.75, 27.13], [-9.55, 5.4, 29.58], [-7.03, 1.46, 29.49], [-4.37, 0.49, 8.23], [-2.18, 1.73, 7.42], [-2.18, 3.06, 9.75], [-4.36, 4.61, 9.89], [-4.36, 0.02, 12.05], [-2.18, 1.57, 12.0], [-2.18, 3.08, 14.21], [-4.36, 4.62, 14.21], [-4.36, 0.0, 16.39], [-2.18, 1.54, 16.39], [-2.18, 3.08, 18.57], [-4.36, 4.62, 18.57], [-4.36, 0.0, 20.75], [-2.18, 1.54, 20.75], [-2.18, 3.08, 22.93], [-4.36, 4.62, 22.93], [-4.37, 6.11, 25.15], [-2.21, 1.54, 25.15], [-2.23, 3.09, 27.33], [-4.47, 4.59, 27.4], [-4.5, 6.15, 29.6], [-2.04, 1.51, 29.5], [-0.01, 0.49, 8.23], [-19.62, 1.73, 7.42], [-19.62, 3.06, 9.75], [-21.8, 4.61, 9.89], [-0.0, 0.02, 12.05], [-19.62, 1.57, 12.0], [-19.62, 3.08, 14.21], [-21.8, 4.62, 14.21], [0.0, 0.0, 16.39], [-19.62, 1.54, 16.39], [-19.62, 3.08, 18.57], [0.0, 4.62, 18.57], [-21.8, 0.0, 20.75], [-19.62, 1.54, 20.75], [-19.62, 3.08, 22.93], [-21.8, 4.62, 22.93], [-0.03, 6.16, 25.11], [-19.61, 1.5, 25.09], [-19.56, 3.11, 27.19], [-21.79, 4.57, 27.28], [-21.54, 5.94, 29.53], [-19.56, 1.66, 29.44], [-20.97, 6.04, 42.98], [-0.1, 1.42, 40.77], [-1.01, 6.04, 39.62], [-20.99, 6.04, 38.49], [-0.11, 1.42, 36.26], [-20.99, 6.05, 34.05], [-0.99, 6.04, 32.9], [-0.09, 1.4, 31.75], [-18.24, 4.5, 42.98], [-19.17, 6.04, 40.77], [-20.08, 4.5, 39.62], [-18.27, 4.5, 38.49], [-19.18, 6.04, 36.26], [-18.28, 4.5, 34.04], [-20.1, 4.51, 32.91], [-19.18, 6.04, 31.76], [-20.97, 2.96, 42.98], [-0.1, 4.5, 40.77], [-1.01, 2.96, 39.62], [-20.99, 2.96, 38.49], [-0.11, 4.5, 36.26], [-21.0, 2.95, 34.04], [-1.01, 2.94, 32.9], [-0.09, 4.51, 31.85], [-18.24, 1.42, 42.98], [-19.17, 2.96, 40.77], [-20.08, 1.42, 39.62], [-18.27, 1.42, 38.49], [-19.18, 2.96, 36.26], [-18.27, 1.41, 34.04], [-20.08, 1.42, 32.91], [-19.19, 2.98, 31.84], [-15.52, 6.04, 42.98], [-16.45, 1.42, 40.77], [-17.36, 6.04, 39.62], [-15.54, 6.04, 38.49], [-16.46, 1.42, 36.26], [-15.54, 6.03, 34.04], [-17.37, 6.03, 32.95], [-16.47, 1.38, 31.81], [-12.8, 4.5, 42.98], [-13.72, 6.04, 40.77], [-14.63, 4.5, 39.62], [-12.82, 4.5, 38.49], [-13.73, 6.04, 36.26], [-12.82, 4.48, 34.03], [-14.64, 4.49, 32.84], [-13.74, 6.06, 31.8], [-15.52, 2.96, 42.98], [-16.45, 4.5, 40.77], [-17.36, 2.96, 39.62], [-15.54, 2.96, 38.49], [-16.46, 4.5, 36.26], [-15.54, 2.96, 34.02], [-17.37, 2.96, 32.87], [-16.49, 4.52, 31.8], [-12.8, 1.42, 42.98], [-13.72, 2.96, 40.77], [-14.63, 1.42, 39.62], [-12.82, 1.42, 38.49], [-13.73, 2.96, 36.26], [-12.82, 1.41, 34.03], [-14.64, 1.43, 32.91], [-13.69, 2.97, 31.73], [-10.07, 6.04, 42.98], [-11.0, 1.42, 40.77], [-11.91, 6.04, 39.62], [-10.09, 6.04, 38.49], [-11.01, 1.42, 36.26], [-10.09, 6.04, 34.04], [-11.92, 6.02, 32.93], [-11.0, 1.33, 31.79], [-7.35, 4.5, 42.98], [-8.27, 6.04, 40.77], [-9.18, 4.5, 39.62], [-7.37, 4.5, 38.49], [-8.28, 6.04, 36.26], [-7.36, 4.49, 34.02], [-9.17, 4.5, 32.91], [-8.24, 6.06, 31.81], [-10.07, 2.96, 42.98], [-11.0, 4.5, 40.77], [-11.91, 2.96, 39.62], [-10.09, 2.96, 38.49], [-11.01, 4.5, 36.26], [-10.08, 2.95, 34.02], [-11.9, 2.93, 32.89], [-10.99, 4.5, 31.77], [-7.35, 1.42, 42.98], [-8.27, 2.96, 40.77], [-9.18, 1.42, 39.62], [-7.37, 1.42, 38.49], [-8.28, 2.96, 36.26], [-7.37, 1.43, 34.03], [-9.18, 1.42, 32.86], [-8.3, 2.98, 31.71], [-4.62, 6.04, 42.98], [-5.55, 1.42, 40.77], [-6.46, 6.04, 39.62], [-4.64, 6.04, 38.49], [-5.56, 1.42, 36.26], [-4.63, 6.05, 34.06], [-6.43, 6.03, 32.89], [-5.54, 1.4, 31.82], [-1.9, 4.5, 42.98], [-2.82, 6.04, 40.77], [-3.73, 4.5, 39.62], [-1.92, 4.5, 38.49], [-2.83, 6.04, 36.26], [-1.92, 4.5, 34.04], [-3.74, 4.51, 32.91], [-2.82, 6.05, 31.79], [-4.62, 2.96, 42.98], [-5.55, 4.5, 40.77], [-6.46, 2.96, 39.62], [-4.64, 2.96, 38.49], [-5.56, 4.5, 36.26], [-4.64, 2.96, 34.03], [-6.46, 2.96, 32.87], [-5.5, 4.51, 31.79], [-1.9, 1.42, 42.98], [-2.82, 2.96, 40.77], [-3.73, 1.42, 39.62], [-1.92, 1.42, 38.49], [-2.83, 2.96, 36.26], [-1.91, 1.41, 34.05], [-3.71, 1.42, 32.91], [-2.81, 2.96, 31.82]], "relaxed_positions_A": [[-17.44, 0.49, 8.23], [-15.26, 1.73, 7.42], [-15.26, 3.06, 9.75], [-17.44, 4.61, 9.89], [-17.44, 0.02, 12.05], [-15.26, 1.57, 12.0], [-15.26, 3.08, 14.21], [-17.44, 4.62, 14.21], [-17.44, 0.0, 16.39], [-15.26, 1.54, 16.39], [-15.26, 3.08, 18.57], [-17.44, 4.62, 18.57], [-17.44, 0.0, 20.75], [-15.26, 1.54, 20.75], [-15.26, 3.08, 22.93], [-17.44, 4.62, 22.93], [-17.43, 6.13, 25.12], [-15.3, 1.56, 25.09], [-15.17, 3.04, 27.29], [-17.35, 4.62, 27.33], [-17.4, 6.06, 29.58], [-14.99, 1.61, 29.55], [-13.08, 0.49, 8.23], [-10.9, 1.73, 7.42], [-10.9, 3.06, 9.75], [-13.08, 4.61, 9.89], [-13.08, 0.02, 12.05], [-10.9, 1.57, 12.0], [-10.9, 3.08, 14.21], [-13.08, 4.62, 14.21], [-13.08, 0.0, 16.39], [-10.9, 1.54, 16.39], [-10.9, 3.08, 18.57], [-13.08, 4.62, 18.57], [-13.08, 0.0, 20.75], [-10.9, 1.54, 20.75], [-10.9, 3.08, 22.93], [-13.08, 4.62, 22.93], [-13.13, 0.06, 25.02], [-10.89, 1.47, 25.02], [-10.88, 3.2, 26.98], [-13.07, 4.64, 27.11], [-12.53, 5.15, 29.64], [-10.76, 2.71, 29.59], [-8.73, 0.49, 8.23], [-6.54, 1.73, 7.42], [-6.54, 3.06, 9.75], [-8.72, 4.61, 9.89], [-8.72, 0.02, 12.05], [-6.54, 1.57, 12.0], [-6.54, 3.08, 14.21], [-8.72, 4.62, 14.21], [-8.72, 0.0, 16.39], [-6.54, 1.54, 16.39], [-6.54, 3.08, 18.57], [-8.72, 4.62, 18.57], [-8.72, 0.0, 20.75], [-6.54, 1.54, 20.75], [-6.54, 3.08, 22.93], [-8.72, 4.62, 22.93], [-8.65, 0.08, 25.0], [-6.49, 1.59, 25.12], [-6.69, 3.05, 27.36], [-8.75, 4.72, 27.12], [-9.4, 5.32, 29.62], [-7.0, 1.46, 29.53], [-4.37, 0.49, 8.23], [-2.18, 1.73, 7.42], [-2.18, 3.06, 9.75], [-4.36, 4.61, 9.89], [-4.36, 0.02, 12.05], [-2.18, 1.57, 12.0], [-2.18, 3.08, 14.21], [-4.36, 4.62, 14.21], [-4.36, 0.0, 16.39], [-2.18, 1.54, 16.39], [-2.18, 3.08, 18.57], [-4.36, 4.62, 18.57], [-4.36, 0.0, 20.75], [-2.18, 1.54, 20.75], [-2.18, 3.08, 22.93], [-4.36, 4.62, 22.93], [-4.38, 6.12, 25.15], [-2.22, 1.54, 25.15], [-2.24, 3.09, 27.35], [-4.48, 4.6, 27.38], [-4.49, 6.1, 29.59], [-2.1, 1.52, 29.53], [-0.01, 0.49, 8.23], [-19.62, 1.73, 7.42], [-19.62, 3.06, 9.75], [-21.8, 4.61, 9.89], [-0.0, 0.02, 12.05], [-19.62, 1.57, 12.0], [-19.62, 3.08, 14.21], [-21.8, 4.62, 14.21], [0.0, 0.0, 16.39], [-19.62, 1.54, 16.39], [-19.62, 3.08, 18.57], [0.0, 4.62, 18.57], [-21.8, 0.0, 20.75], [-19.62, 1.54, 20.75], [-19.62, 3.08, 22.93], [-21.8, 4.62, 22.93], [-0.02, 6.18, 25.12], [-19.61, 1.52, 25.12], [-19.57, 3.11, 27.26], [-21.8, 4.58, 27.27], [-21.68, 5.9, 29.55], [-19.67, 1.63, 29.49], [-20.97, 6.04, 43.02], [-0.1, 1.41, 40.81], [-1.01, 6.04, 39.67], [-20.99, 6.04, 38.54], [-0.11, 1.41, 36.31], [-20.97, 6.06, 34.07], [-0.99, 6.04, 32.94], [-0.1, 1.39, 31.78], [-18.25, 4.5, 43.02], [-19.18, 6.04, 40.81], [-20.09, 4.49, 39.67], [-18.27, 4.5, 38.54], [-19.19, 6.04, 36.31], [-18.27, 4.5, 34.07], [-20.09, 4.51, 32.93], [-19.18, 6.03, 31.79], [-20.97, 2.95, 43.02], [-0.1, 4.5, 40.81], [-1.01, 2.95, 39.67], [-20.99, 2.95, 38.54], [-0.11, 4.5, 36.31], [-20.99, 2.94, 34.07], [-1.01, 2.94, 32.92], [-0.09, 4.5, 31.88], [-18.25, 1.41, 43.02], [-19.18, 2.95, 40.81], [-20.09, 1.41, 39.67], [-18.27, 1.41, 38.54], [-19.19, 2.96, 36.31], [-18.27, 1.41, 34.06], [-20.07, 1.42, 32.92], [-19.18, 2.99, 31.84], [-15.53, 6.04, 43.02], [-16.45, 1.41, 40.81], [-17.36, 6.04, 39.67], [-15.55, 6.04, 38.54], [-16.46, 1.41, 36.31], [-15.53, 6.03, 34.07], [-17.36, 6.02, 32.97], [-16.45, 1.37, 31.84], [-12.8, 4.5, 43.02], [-13.73, 6.04, 40.81], [-14.64, 4.49, 39.67], [-12.82, 4.5, 38.54], [-13.74, 6.04, 36.31], [-12.81, 4.47, 34.05], [-14.64, 4.49, 32.87], [-13.73, 6.05, 31.83], [-15.53, 2.95, 43.02], [-16.45, 4.5, 40.81], [-17.36, 2.95, 39.67], [-15.55, 2.95, 38.54], [-16.46, 4.5, 36.31], [-15.54, 2.96, 34.05], [-17.36, 2.95, 32.88], [-16.49, 4.52, 31.82], [-12.8, 1.41, 43.02], [-13.73, 2.95, 40.81], [-14.64, 1.41, 39.67], [-12.82, 1.41, 38.54], [-13.74, 2.96, 36.31], [-12.82, 1.41, 34.05], [-14.64, 1.43, 32.93], [-13.71, 2.96, 31.76], [-10.08, 6.04, 43.02], [-11.0, 1.41, 40.81], [-11.91, 6.04, 39.67], [-10.1, 6.04, 38.54], [-11.01, 1.41, 36.31], [-10.08, 6.03, 34.06], [-11.92, 6.01, 32.95], [-11.0, 1.33, 31.82], [-7.35, 4.5, 43.02], [-8.28, 6.04, 40.81], [-9.19, 4.49, 39.67], [-7.37, 4.5, 38.54], [-8.29, 6.04, 36.31], [-7.35, 4.49, 34.05], [-9.17, 4.5, 32.93], [-8.23, 6.05, 31.84], [-10.08, 2.95, 43.02], [-11.0, 4.5, 40.81], [-11.91, 2.95, 39.67], [-10.1, 2.95, 38.54], [-11.01, 4.5, 36.31], [-10.08, 2.96, 34.04], [-11.89, 2.94, 32.9], [-10.98, 4.51, 31.79], [-7.35, 1.41, 43.02], [-8.28, 2.95, 40.81], [-9.19, 1.41, 39.67], [-7.37, 1.41, 38.54], [-8.29, 2.96, 36.31], [-7.36, 1.43, 34.05], [-9.17, 1.43, 32.88], [-8.26, 3.0, 31.74], [-4.63, 6.04, 43.02], [-5.55, 1.41, 40.81], [-6.46, 6.04, 39.67], [-4.65, 6.04, 38.54], [-5.56, 1.41, 36.31], [-4.62, 6.05, 34.08], [-6.42, 6.04, 32.92], [-5.52, 1.4, 31.84], [-1.9, 4.5, 43.02], [-2.83, 6.04, 40.81], [-3.74, 4.49, 39.67], [-1.92, 4.5, 38.54], [-2.84, 6.04, 36.31], [-1.91, 4.5, 34.07], [-3.73, 4.51, 32.93], [-2.82, 6.04, 31.81], [-4.63, 2.95, 43.02], [-5.55, 4.5, 40.81], [-6.46, 2.95, 39.67], [-4.65, 2.95, 38.54], [-5.56, 4.5, 36.31], [-4.63, 2.96, 34.06], [-6.45, 2.96, 32.89], [-5.51, 4.51, 31.82], [-1.9, 1.41, 43.02], [-2.83, 2.95, 40.81], [-3.74, 1.41, 39.67], [-1.92, 1.41, 38.54], [-2.84, 2.96, 36.31], [-1.9, 1.41, 34.06], [-3.69, 1.43, 32.92], [-2.78, 2.99, 31.84]], "largest_force_eV_per_A": 0.027}, "run_times": ["structure search with the learned potential PET-MAD and D3 (238 atoms): 428 s on 16 vCPUs (AMD EPYC).", "r²SCAN+rVV10 potentials and edges of a bulk crystal in our DFT code (2 atoms): 8 s on 16 vCPUs (AMD EPYC).", "HSE06 band edges of a bulk crystal in our DFT code (2 atoms): 15 s on 16 vCPUs (AMD EPYC).", "r²SCAN+rVV10 relaxation of a slab in our DFT code, 5 runs (110 to 238 atoms): 74 to 2,474 s each on 16 vCPUs (AMD EPYC).", "r²SCAN+rVV10 single point of a slab in our DFT code, 2 runs (238 atoms): 432 to 833 s each on 60 vCPUs (AMD EPYC).", "r²SCAN+rVV10 single point of a slab in our DFT code, 3 runs (110 to 128 atoms): 54 to 177 s each on 16 vCPUs (AMD EPYC)."]}